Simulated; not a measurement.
{"formula": "Ra2HgO2Br2", "space_group": "C2/m", "property": "band gap", "method": {"name": "HSE06, without phonons or spin–orbit coupling, but for the values that name the coupling", "program": "dft", "known_error": "In our tests on crystals other than halides to which it gave 4 to 6 eV, HSE06 missed 14 measured band gaps by 0.4 eV on average, nearly always too narrow, and 28 edges of absorption by as much, either way."}, "notes": ["HSE06's band edges were sought on its k-mesh, at points where the ground state's bands lie at or near their edges, and where its own levels pointed to a narrower gap. So a place that symmetry doesn't fix is usually taken from those bands, and is only rough.", "The change that spin–orbit coupling makes to the gap is from HSE06 made self-consistent with it.", "Coordinates of k are in the reciprocal axes of the conventional cell.", "The remaining notes are on the crystal's structure and ground state.", "Nearly all the compounds of Ra from which the hull is built are copies of like elements' compounds, so a missing competing phase is likelier than usual."], "structure": {"cell": {"a": 12.27, "b": 4.371, "c": 8.486, "beta": 121.69}, "sites": [["Ra", "4i", 0.1919, 0, 0.754], ["Hg", "2a", 0, 0, 0], ["O", "4i", 0.1809, 0, 0.0635], ["Br", "4i", 0.4272, 0, 0.6424]], "relaxed_in": "r²SCAN+rVV10", "starting_structure": "a guess, made by putting other elements into another crystal's structure, with its cell estimated from like compounds, by learned potentials and a fit to DFT's volumes"}, "values": {"band_gap_eV": 4.58, "gap_type": "indirect", "valence_top_at": "near k = (0.94, 0.29, 0.07)", "conduction_bottom_at": "Γ", "least_direct_gap_eV": 4.89, "least_direct_gap_at": "Γ", "band_gap_with_spin_orbit_eV": 4.47, "least_direct_gap_with_spin_orbit_eV": 4.76}, "ground_state": {"method": "r²SCAN+rVV10", "program": "dft", "energy_above_hull_meV_per_atom": 0, "band_gap_eV": 3.57, "band_gap_with_spin_orbit_eV": 3.51, "magnetic_order": "none"}, "run_times": {"this_property": ["HSE06 single point with band energies, 2 runs (7 atoms): 11 s (30 k-points, bands at 6 k-points) and 17 s (24 k-points, bands at 2 k-points) on 16 vCPUs (Intel Xeon).", "HSE06+SOC single point with band energies (7 atoms, 24 k-points, bands at 2 k-points): 4.7 min on 32 vCPUs (Intel Xeon).", "Together these used 2.6 vCPU-hours."]}}